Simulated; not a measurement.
{"reaction": "Rh(C2H4)2(acac) + SiH4 → Rh(C2H4)2(SiH3) + Hacac", "what": "Silylation in the gas: the SiH3 of SiH4 takes the place of acac on Rh, and that leaves with its H.", "abbreviations": {"Hacac": "acetylacetone (enol), C5H8O2", "acac": "acetylacetonate, C5H7O2"}, "about": "One reaction of two uncharged molecules in the gas. The first is a precursor for atomic layer or chemical vapour deposition, a fragment of one or the product of its earlier exchanges, and the other a co-reactant, etchant, by-product or radical that it may meet. Such reactions run where doses overlap, and are only analogues of those on a surface. The reaction was listed by rule, so the same pair may react faster in another way, and its molecules may never have been made. Each is taken as a monomer, though some, such as BH3 and many of Al's, dimerise. Formulas show which atoms are joined, and no multiple bonds.", "method": {"program": "PySCF 2.15.1, in Gaussian basis sets with density fitting. Elements beyond Kr have scalar-relativistic core potentials, and lighter ones no relativity.", "search": "The learned potential OrbMol-v2 searched each molecule's shapes, conformers and spins. It sought the path from random guesses with the bonds half made, and by drawing the free molecules together, and followed each saddle down on both sides. Isomers of one complex are taken to interconvert freely.", "structures": "The lowest few forms of each molecule and the lowest path's saddles were relaxed in ωB97X-D3(BJ), in def2-TZVP with def2-SVP on C and H. So were that path's intermediates, and the reactants' complex and the deepest one where the potential binds them by over 34 kJ/mol, in one whole spin. That functional also gave the harmonic vibrations (by finite differences), the dipoles, the Mayer bond orders and the Hirshfeld charges, whose free atoms are spherical, spin-restricted Hartree–Fock ones.", "energies": "Single points on those structures in def2-TZVPD, with no counterpoise correction. ωB97M-V is the main method, and each molecule has the spin that is lowest in it. Open shells are unrestricted, and so is a singlet saddle, pair's complex or molecule with a partly filled d shell, where ωB97X-D3(BJ) finds that lower. Those states were tested for stability only in that functional, from which the others start. The d⁰ molecules of Cr, Ru and Os were tested too, unless a doubt says otherwise, but are taken as open shells only where all four functionals prefer that by 8 kJ/mol or more, since exact exchange favours it. Other singlet molecules are restricted and untested. r²SCAN has no exact exchange, and usually puts barriers too low. Spin–orbit coupling is left out, but for the levels of free O, OH and halogen atoms, which are from separate first-order PBE0 runs in our DFT code.", "thermal_terms": "Ideal gases at 1 bar, of rigid rotors with unscaled harmonic vibrations, each in one conformer. The entropy of modes under about 100 cm⁻¹ is damped by Grimme's formula. All the methods share these terms.", "rates": "Transition-state theory from the free reactants over each saddle, with Eckart's tunnelling. That is in series with their meeting, as hard spheres 5 Å across, and with the products' parting, by detailed balance with such a meeting (or for a single product, with its falling apart at kT/h). They're forward rates, in the limit of high pressure, with any complex in a steady state. An error of 10 kJ/mol changes one eightfold at 300 °C. The shared entropies' error can be tenfold too, and isn't in the spread."}, "known_errors": ["Against measurements on small molecules, ωB97M-V missed three of our five marks. Its reaction enthalpies are off by 7 kJ/mol on average (8%) in 27 cases with no transition metal, which passed, and by 20 (24%) in 14 with one, which missed. Its 16 rates of abstraction are off threefold on average, which passed. Its 12 other rates are off twentyfold, and their changes between like cases by 106%, which missed. The worst are its only two of transition metals: Ti(NMe2)4 with NH3 is ten million times too slow, for no known reason, and Fe(CO)4 with H2, which changes spin, 20,000 times too fast. Its 20 activation energies are off by 7 kJ/mol (42%), which missed. In that order CCSD(T), which lacks that Ti case, is off by 6%, 16%, elevenfold, eightfold and 21%. Four more cases have no calculated rate. Nearly all the rates are of silanes and germanes, and none is of Mo, W, Ru, Rh or Ir, nor of an exchange between centres, a silylation, an addition to an oxo or a transfer of O.", "In 47 random cases with a rate, most of them small, a separate search from other random starts gave one over ten times higher in 1 (2%), by 300,000 times, and over ten times lower in 2.", "DFT refines only the potential's lowest saddle for a stage, unless that fails. "], "molecules": {"Rh(C2H4)2(acac)": {"spin": "singlet", "reacting_bonds": ["Rh–O 2.05 Å, order 0.36; summed over that group's 2 donor atoms, 0.72"], "charges_e": ["Rh +0.36"], "dipole_D": 1.29, "symmetry_number": 2}, "SiH4": {"spin": "singlet", "reacting_bonds": ["H–Si 1.48 Å, order 0.96"], "dipole_D": 0.0, "symmetry_number": 12}, "Rh(C2H4)2(SiH3)": {"spin": "singlet", "reacting_bonds": ["Rh–Si 2.22 Å, order 1.11"], "charges_e": ["Rh +0.26"], "dipole_D": 2.03, "symmetry_number": 1}, "Hacac": {"spin": "singlet", "reacting_bonds": ["H–O 1.01 Å, order 0.86"], "dipole_D": 3.23, "symmetry_number": 1}}, "reaction_enthalpy_at_298_K_kJ_mol": {"ωB97M-V": 73.2, "PW6B95-D3(BJ)": 64.5, "PBE0-D3(BJ)": 52.6, "r²SCAN-D4": 69.0, "range": "20.6 kJ/mol, 32% of their mean size", "signs": "agree"}, "of_which_zero_point_kJ_mol": 4.3, "reaction_entropy_at_298_K_J_mol_K": 59.6, "ωB97M-V_reaction_free_energy_at_1_bar_kJ_mol": {"100 °C": 50.6, "200 °C": 44.0, "300 °C": 37.4, "400 °C": 30.7}, "paths": [{"whole_spin": "singlet", "tries": 192, "path": "The lowest found. A lower one may exist.", "stages": [{"saddle_between": "the reactants' complex and an intermediate that of the reacting bonds has only the old Rh–O and the new Rh–Si, by descents in DFT", "imaginary_mode_cm-1": "56i", "enthalpy_over_the_free_reactants_at_298_K_kJ_mol": {"ωB97M-V": 24.1, "PW6B95-D3(BJ)": 27.5, "PBE0-D3(BJ)": 18.7, "r²SCAN-D4": 14.1, "range": "13.4 kJ/mol, 64% of their mean size", "signs": "agree"}, "of_which_zero_point_kJ_mol": 8.8, "entropy_at_298_K_J_mol_K": -149.0, "parting": ["Rh–O 2.03 Å, order 0.45; summed over that group's 2 donor atoms, 0.77", "H–Si 1.60 Å, order 0.60"], "forming": ["Rh–Si 2.52 Å, order 0.51", "H–O 2.58 Å, order 0.00"], "other_bonds_between_the_two": ["Rh–H 1.76 Å, order 0.35"], "charge_on_the_first_reactants_atoms_e": 0.08, "structure_Å": "Rh 0.00 0.00 0.00; C 0.37 -1.82 -0.94; H 1.44 -2.00 -1.04; H -0.20 -1.96 -1.87; C -0.26 -2.07 0.32; H -1.29 -2.44 0.37; H 0.37 -2.35 1.17; C -1.52 0.83 -1.32; H -1.29 0.63 -2.37; H -1.61 1.88 -1.03; C -2.08 -0.16 -0.52; H -2.31 -1.13 -0.95; H -2.61 0.10 0.40; C -0.72 2.61 3.51; H -1.56 2.08 3.98; H -0.04 2.97 4.30; H -1.14 3.47 2.96; C -0.04 1.67 2.53; O -0.76 1.30 1.57; C 1.30 1.29 2.78; H 1.78 1.73 3.65; C 2.04 0.32 2.09; C 3.42 -0.04 2.60; H 4.15 0.11 1.80; H 3.43 -1.11 2.86; H 3.71 0.55 3.48; O 1.70 -0.34 1.05; Si 1.54 0.88 -1.79; H 2.82 0.25 -1.41; H 0.78 1.49 -0.51; H 0.93 0.19 -2.95; H 1.86 2.25 -2.31"}, {"saddle_between": "an intermediate that of the reacting bonds has only the old Rh–O and the new Rh–Si and the products' complex, by descents in DFT", "imaginary_mode_cm-1": "342i", "enthalpy_over_the_free_reactants_at_298_K_kJ_mol": {"ωB97M-V": 106.8, "PW6B95-D3(BJ)": 102.7, "PBE0-D3(BJ)": 91.0, "r²SCAN-D4": 89.8, "range": "17.0 kJ/mol, 17% of their mean size", "signs": "agree"}, "of_which_zero_point_kJ_mol": -5.6, "entropy_at_298_K_J_mol_K": -113.0, "parting": ["Rh–O 2.04 Å, order 0.37; summed over that group's 2 donor atoms, 0.41", "H–Si 2.06 Å, order 0.13"], "forming": ["Rh–Si 2.27 Å, order 1.03", "H–O 1.44 Å, order 0.26"], "other_bonds_between_the_two": ["Rh–H 1.60 Å, order 0.50"], "charge_on_the_first_reactants_atoms_e": 0.09, "structure_Å": "Rh 0.00 0.00 0.00; C -0.19 -1.86 0.93; H 0.51 -1.86 1.78; H -0.05 -2.69 0.23; C -1.42 -1.20 1.01; H -1.71 -0.68 1.94; H -2.27 -1.53 0.41; C 0.58 1.14 2.22; H 1.63 1.27 1.94; H 0.36 0.40 2.99; C -0.39 1.92 1.69; H -0.15 2.69 0.95; H -1.43 1.82 2.00; C 3.37 -1.55 -3.56; H 4.13 -2.06 -2.95; H 2.79 -2.33 -4.08; H 3.86 -0.90 -4.29; C 2.43 -0.80 -2.63; O 1.82 -1.52 -1.80; C 2.34 0.61 -2.79; H 2.91 1.00 -3.64; C 1.72 1.60 -2.02; C 1.86 3.04 -2.47; H 2.29 3.63 -1.64; H 2.48 3.15 -3.36; H 0.85 3.44 -2.67; O 1.05 1.47 -0.93; Si -1.19 -0.62 -1.83; H -2.51 0.08 -1.71; H 0.71 -0.94 -1.09; H -0.60 -0.18 -3.12; H -1.49 -2.07 -1.93"}], "lowest_complexes_found": [{"what": "an intermediate that of the reacting bonds has only the old Rh–O and the new Rh–Si", "enthalpy_over_the_free_reactants_at_298_K_kJ_mol": {"ωB97M-V": 0.4, "PW6B95-D3(BJ)": 11.5, "PBE0-D3(BJ)": 2.4, "r²SCAN-D4": -8.0, "range": "19.5 kJ/mol, of values near zero", "signs": "differ"}, "entropy_at_298_K_J_mol_K": -131.4, "parting": ["Rh–O 2.05 Å, order 0.43; summed over that group's 2 donor atoms, 0.76", "H–Si 2.45 Å, order 0.09"], "forming": ["Rh–Si 2.31 Å, order 0.95", "H–O 2.45 Å, order 0.00"], "other_bonds_between_the_two": ["Rh–H 1.54 Å, order 0.78"], "charge_on_the_first_reactants_atoms_e": 0.18}]}], "rates": {"°C": [100, 200, 300, 400], "log10_rate_constant_cm3_per_molecule_and_s": {"ωB97M-V": [-27.3, -24.0, -21.9, -20.3], "PW6B95-D3(BJ)": [-26.7, -23.6, -21.5, -20.0], "PBE0-D3(BJ)": [-25.1, -22.3, -20.4, -19.1], "r²SCAN-D4": [-24.9, -22.2, -20.3, -19.0], "range": [2.4, 1.8, 1.6, 1.3]}, "ωB97M-V_log10_chance_per_collision": [-17.9, -14.7, -12.6, -11.1], "ωB97M-V_limited_at_300_°C_by": "a saddle", "ωB97M-V_tunnelling_factor_at_the_highest_saddle": [1.1, 1.0, 1.0, 1.0]}, "run_times": ["search over shapes, conformers and spins, with the learned potential OrbMol-v2 (27 atoms): 146 s on 16 vCPUs (AMD EPYC).", "ωB97X-D3(BJ) relaxations and vibrations, and single points in four functionals, in PySCF (27 atoms): 2,553 s on 16 vCPUs (Intel Xeon).", "search over shapes, conformers and spins, with the learned potential OrbMol-v2, 3 runs (5 to 17 atoms): 13 to 68 s each on 4 vCPUs (AMD EPYC, Intel Xeon).", "ωB97X-D3(BJ) relaxations and vibrations, and single points in four functionals, in PySCF (5 atoms): 24 s on 4 vCPUs (AMD EPYC).", "ωB97X-D3(BJ) relaxations and vibrations, and single points in four functionals, in PySCF, 2 runs (15 to 17 atoms): 399 to 1,234 s each on 8 vCPUs (AMD EPYC).", "search for a reaction's path, with the learned potential OrbMol-v2, 2 runs (32 atoms): 2,586 to 2,904 s each on 16 vCPUs (AMD EPYC).", "ωB97X-D3(BJ) saddle search and vibrations, and single points in four functionals, in PySCF, 2 runs (32 atoms): 10,836 to 11,216 s each on 16 vCPUs (AMD EPYC).", "ωB97X-D3(BJ) relaxation of a complex, its vibrations, and single points in four functionals, in PySCF (32 atoms): 5,683 s on 16 vCPUs (Intel Xeon)."]}